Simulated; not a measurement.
{"series": "The ideal strength of zinc-blende GaAs in tension along [1 1 1], with a guest on 1 of 8 Ga sites", "what_changes": "the guest", "about": "These values are gathered from the members' own records, and the series may have further members that aren't given here. A pair of members is compared in the methods that have both. The methods disagree on it if two put it in opposite orders, each by more than any stated margin, and it's otherwise too close to tell if one is within that margin. Signs are counted likewise. A percentage is null where the mean size is within the margin. Agreement between methods doesn't show that they're right.", "quantities": [{"quantity": "the peak stress, in GPa", "methods_and_checks": ["The ideal strength is the first peak of the true stress against the engineering strain, along a path that keeps the cell's periodicity and the symmetry that the load leaves. It is an upper bound for a crystal with no defects, and real ones usually fail far below it. But where a guest's first peak comes at under 65% of the strain of the pure host's, its path is followed on, and a clearly higher peak is given in its place, unless the cell keeps a strain of over 5% along the load, or a change in energy of over 0.2 eV, once it's unloaded from there. Each functional followed its own path in VASP 6.6.1 (a patched build), but any value of HSE06's is an estimate from a single point. Earlier instabilities were tested only in the pure host. Values of this sort haven't been checked against measurements."], "members": [{"member": "Be", "note": "HSE06's estimate is rough, since on its coarser k-mesh the same estimate of r²SCAN's own stress is 14% off.", "r2SCAN": 12.6, "PBEsol": 12.8, "RPBE": 9.32, "HSE06": 12.5}, {"member": "B", "note": "In r²SCAN the peak is a later one. The stress has a first peak of 9.93 GPa at a strain of 8.8%, where the guest probably rearranges, and then climbs higher. In RPBE the peak is a later one. The stress has a first peak of 7.25 GPa at a strain of 8.1%, where the guest probably rearranges, and then climbs higher. HSE06's estimate is rough, since on its coarser k-mesh the same estimate of r²SCAN's own stress is 10% off. In r²SCAN the structure changes abruptly, or the stress dips, just past 8.8% strain and 9.93 GPa, so its highest stress may be another form's. In RPBE the structure changes abruptly, or the stress dips, just past 8.1% strain and 7.25 GPa, so its highest stress may be another form's. The functionals peak at very different strains, so they may not fail in the same way. ", "r2SCAN": 11.3, "PBEsol": 10.5, "RPBE": 7.97, "HSE06": 11.3}, {"member": "C", "note": "In RPBE the peak is a later one. The stress has a first peak of 4.63 GPa at a strain of 8.1%, where the guest probably rearranges, and then climbs higher. HSE06's estimate is rough, since on its coarser k-mesh the same estimate of r²SCAN's own stress is 10% off. In r²SCAN the structure changes abruptly, or the stress dips, just past 11.2% strain and 7.9 GPa, so its highest stress may be another form's. In RPBE the structure changes abruptly, or the stress dips, just past 8.1% strain and 4.63 GPa, so its highest stress may be another form's. At the highest stress, r²SCAN has a state with moments of up to 0.37 μB that is 7.9 meV an atom lower. On the same structure its stress is about 10.6 GPa, against 10.2 without spin.", "r2SCAN": 10.2, "PBEsol": 9.95, "RPBE": 6.91, "HSE06": 10.1}, {"member": "Mg", "note": "HSE06's estimate is rough, since on its coarser k-mesh the same estimate of r²SCAN's own stress is 10% off.", "r2SCAN": 11.3, "PBEsol": 10.8, "RPBE": 8.35, "HSE06": 11.5}, {"member": "Al", "note": "HSE06's estimate is rough, since on its coarser k-mesh the same estimate of r²SCAN's own stress is 8% off.", "r2SCAN": 13.3, "PBEsol": 13.0, "RPBE": 9.79, "HSE06": 13.1}, {"member": "Si", "r2SCAN": 11.8, "PBEsol": 11.8, "RPBE": 8.74, "HSE06": 12.0}, {"member": "Sc", "note": "HSE06's estimate is rough, since on its coarser k-mesh the same estimate of r²SCAN's own stress is 7% off.", "r2SCAN": 10.7, "PBEsol": 10.4, "RPBE": 7.83, "HSE06": 10.7}, {"member": "Mn", "note": "HSE06's estimate is rough, since on its coarser k-mesh the same estimate of r²SCAN's own stress is 7% off.", "r2SCAN": 12.6, "PBEsol": 12.7, "RPBE": 9.42, "HSE06": 12.3}, {"member": "Zn", "note": "HSE06's estimate is rough, since on its coarser k-mesh the same estimate of r²SCAN's own stress is 10% off.", "r2SCAN": 13.3, "PBEsol": 13.1, "RPBE": 9.72, "HSE06": 13.3}, {"member": "Ge", "r2SCAN": 11.7, "PBEsol": 11.7, "RPBE": 8.63, "HSE06": 11.7}, {"member": "Y", "note": "HSE06's estimate is rough, since on its coarser k-mesh the same estimate of r²SCAN's own stress is 7% off.", "r2SCAN": 8.37, "PBEsol": 8.31, "RPBE": 6.2, "HSE06": 8.43}, {"member": "Cd", "note": "HSE06's estimate is rough, since on its coarser k-mesh the same estimate of r²SCAN's own stress is 9% off.", "r2SCAN": 11.7, "PBEsol": 11.6, "RPBE": 8.47, "HSE06": 11.6}, {"member": "Sn", "r2SCAN": 10.9, "PBEsol": 11.0, "RPBE": 8.13, "HSE06": 11.0}], "agreement": {"margin": 0.2, "all methods": {"on_each_member's_sign": {"agree": 13, "disagree": 0}, "on_each_pair's_order": {"agree": 65, "disagree": 1, "too_close_to_tell": 12}}, "PBEsol against r2SCAN": {"on_each_member's_sign": {"agree": 13, "disagree": 0}, "on_each_pair's_order": {"agree": 67, "disagree": 1, "too_close_to_tell": 10}, "mean_difference": -0.162, "mean_absolute_difference_as_percent_of_the_mean_size": 1.9, "mean_absolute_difference_in_changes_between_members_as_percent_of_their_mean_size": 20.5}, "RPBE against r2SCAN": {"on_each_member's_sign": {"agree": 13, "disagree": 0}, "on_each_pair's_order": {"agree": 68, "disagree": 0, "too_close_to_tell": 10}, "mean_difference": -3.1, "mean_absolute_difference_as_percent_of_the_mean_size": 26.9, "mean_absolute_difference_in_changes_between_members_as_percent_of_their_mean_size": 26.4}, "HSE06 against r2SCAN": {"on_each_member's_sign": {"agree": 13, "disagree": 0}, "on_each_pair's_order": {"agree": 69, "disagree": 0, "too_close_to_tell": 9}, "mean_difference": -0.0185, "mean_absolute_difference_as_percent_of_the_mean_size": 0.9, "mean_absolute_difference_in_changes_between_members_as_percent_of_their_mean_size": 10.9}}}, {"quantity": "the peak stress's change from the pure host's, in per cent", "methods_and_checks": ["The ideal strength is the first peak of the true stress against the engineering strain, along a path that keeps the cell's periodicity and the symmetry that the load leaves. It is an upper bound for a crystal with no defects, and real ones usually fail far below it. But where a guest's first peak comes at under 65% of the strain of the pure host's, its path is followed on, and a clearly higher peak is given in its place, unless the cell keeps a strain of over 5% along the load, or a change in energy of over 0.2 eV, once it's unloaded from there. Each functional followed its own path in VASP 6.6.1 (a patched build), but any value of HSE06's is an estimate from a single point. Earlier instabilities were tested only in the pure host. Values of this sort haven't been checked against measurements."], "members": [{"member": "Be", "note": "HSE06's estimate is rough, since on its coarser k-mesh the same estimate of r²SCAN's own stress is 14% off.", "r2SCAN": -4.1, "PBEsol": -0.8, "RPBE": -2.6}, {"member": "B", "note": "In r²SCAN the peak is a later one. The stress has a first peak of 9.93 GPa at a strain of 8.8%, where the guest probably rearranges, and then climbs higher. In RPBE the peak is a later one. The stress has a first peak of 7.25 GPa at a strain of 8.1%, where the guest probably rearranges, and then climbs higher. HSE06's estimate is rough, since on its coarser k-mesh the same estimate of r²SCAN's own stress is 10% off. In r²SCAN the structure changes abruptly, or the stress dips, just past 8.8% strain and 9.93 GPa, so its highest stress may be another form's. In RPBE the structure changes abruptly, or the stress dips, just past 8.1% strain and 7.25 GPa, so its highest stress may be another form's. The functionals peak at very different strains, so they may not fail in the same way. ", "r2SCAN": -14.4, "PBEsol": -18.5, "RPBE": -16.7}, {"member": "C", "note": "In RPBE the peak is a later one. The stress has a first peak of 4.63 GPa at a strain of 8.1%, where the guest probably rearranges, and then climbs higher. HSE06's estimate is rough, since on its coarser k-mesh the same estimate of r²SCAN's own stress is 10% off. In r²SCAN the structure changes abruptly, or the stress dips, just past 11.2% strain and 7.9 GPa, so its highest stress may be another form's. In RPBE the structure changes abruptly, or the stress dips, just past 8.1% strain and 4.63 GPa, so its highest stress may be another form's. At the highest stress, r²SCAN has a state with moments of up to 0.37 μB that is 7.9 meV an atom lower. On the same structure its stress is about 10.6 GPa, against 10.2 without spin.", "r2SCAN": -22.7, "PBEsol": -22.6, "RPBE": -27.7}, {"member": "Mg", "note": "HSE06's estimate is rough, since on its coarser k-mesh the same estimate of r²SCAN's own stress is 10% off.", "r2SCAN": -14.1, "PBEsol": -15.7, "RPBE": -12.7}, {"member": "Al", "note": "HSE06's estimate is rough, since on its coarser k-mesh the same estimate of r²SCAN's own stress is 8% off.", "r2SCAN": 1.0, "PBEsol": 0.8, "RPBE": 2.3}, {"member": "Si", "r2SCAN": -10.1, "PBEsol": -8.5, "RPBE": -8.7}, {"member": "Sc", "note": "HSE06's estimate is rough, since on its coarser k-mesh the same estimate of r²SCAN's own stress is 7% off.", "r2SCAN": -18.8, "PBEsol": -18.7, "RPBE": -18.1}, {"member": "Mn", "note": "HSE06's estimate is rough, since on its coarser k-mesh the same estimate of r²SCAN's own stress is 7% off.", "r2SCAN": -4.0, "PBEsol": -1.0, "RPBE": -1.5}, {"member": "Zn", "note": "HSE06's estimate is rough, since on its coarser k-mesh the same estimate of r²SCAN's own stress is 10% off.", "r2SCAN": 1.6, "PBEsol": 2.0, "RPBE": 1.6}, {"member": "Ge", "r2SCAN": -11.4, "PBEsol": -9.2, "RPBE": -9.8}, {"member": "Y", "note": "HSE06's estimate is rough, since on its coarser k-mesh the same estimate of r²SCAN's own stress is 7% off.", "r2SCAN": -36.4, "PBEsol": -35.3, "RPBE": -35.2}, {"member": "Cd", "note": "HSE06's estimate is rough, since on its coarser k-mesh the same estimate of r²SCAN's own stress is 9% off.", "r2SCAN": -10.9, "PBEsol": -9.6, "RPBE": -11.5}, {"member": "Sn", "r2SCAN": -17.0, "PBEsol": -14.4, "RPBE": -15.1}], "agreement": {"margin": 2.0, "all methods": {"on_each_member's_sign": {"agree": 9, "disagree": 0, "too_close_to_tell": 4}, "on_each_pair's_order": {"agree": 65, "disagree": 1, "too_close_to_tell": 12}}, "PBEsol against r2SCAN": {"on_each_member's_sign": {"agree": 9, "disagree": 0, "too_close_to_tell": 4}, "on_each_pair's_order": {"agree": 66, "disagree": 1, "too_close_to_tell": 11}, "mean_difference": 0.754, "mean_absolute_difference_as_percent_of_the_mean_size": 13.0, "mean_absolute_difference_in_changes_between_members_as_percent_of_their_mean_size": 19.5}, "RPBE against r2SCAN": {"on_each_member's_sign": {"agree": 10, "disagree": 0, "too_close_to_tell": 3}, "on_each_pair's_order": {"agree": 68, "disagree": 0, "too_close_to_tell": 10}, "mean_difference": 0.431, "mean_absolute_difference_as_percent_of_the_mean_size": 12.9, "mean_absolute_difference_in_changes_between_members_as_percent_of_their_mean_size": 17.7}}}]}